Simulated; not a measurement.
{"property": "nucleation of a metal on a surface: a small cluster, flat against heaped", "metal": "Al", "atoms": 2, "substrate": "bare RuAl(110)", "series": ["Al clusters on bare RuAl(110), by the number of atoms", "Clusters of 2 atoms on bare RuAl(110), by the metal", "Clusters of 2 Al atoms, by the substrate"], "slab": "The slab was cut from the bulk crystal, with 4 atomic layers. The lowest 2 are held at the bulk's places. Its cell has 64 atoms. In r²SCAN+rVV10 this slab is slightly lower with weak magnetic moments, which may be an artefact of the functional.", "method": "Plane-wave PAW DFT, with a dipole correction, a 3×3 k-mesh and 0.15 eV of Gaussian smearing, from which the energies are extrapolated to none. PBEsol (cutoff 420 eV) chose the structures. r²SCAN+rVV10 (450 eV) and RPBE (420 eV) relaxed those again wherever they give a value, with no wider search. All are on r²SCAN+rVV10's lattice. In the DFT code each final energy had a search for lower electronic states with collinear spins, which doesn't try every magnetic order. There is no spin–orbit, zero-point or thermal term, and no vibrations were calculated. The free atom is in each method's lowest state, which needn't be the real atom's.", "search": "The learned potentials PET-MAD-S v1.6.0 and PET-OMat-S v1.0.0 (with D3) and a third one relaxed 350 random, grown and altered starts, and any that split or came within 4.3 Å of its periodic image was dropped. PBEsol at 420 eV on a 2×2 k-mesh shifted off Γ began to relax 7 of their low structures, and went on with 3, of which 1 had the full settings. A potential also chose some of the relaxations' steps, but every structure here ends on DFT's own forces (at most 0.06 eV/Å, or 0.08 in the other relaxed methods).", "definitions": "A cluster is heaped if an atom sits on top of others, or stands over 1.2 Å above one and clearly further from the slab, so an upright one counts. Any other is called flat, and can be tilted, puckered or even three-dimensional. Either may be a saddle. One under which a bond of the slab has parted counts apart, as reacted. Reactions, alloying and defects weren't searched for. But for their difference, the energies are of the lower of flat and heaped, and a positive binding is a gain.", "known_errors": "This method missed our own marks against measurements. In r²SCAN+rVV10, dimers' binding on metals had a median error of 47% (0.09 eV; always guessing the measured median gives 34%), too strong in 6 of 14, with the right sign in 10 of 11 changes over 0.1 eV. Lone atoms' binding, nearly all on metals, had a median error of 26% (0.53 eV; always guessing the measured median gives 15%), too strong in 21 of 26, with the right sign in 48 of 62 changes over 0.1 eV. Whether the flat cluster of six is the lower gave the observed wetting in 50 of 59 pairs, and wrongly said 'wets' in 9 and 'does not wet' in 0, while guessing that metals alone are wetted gets 50. No nitride, silica or passivated face was among these. A search of twice the effort from another seed, on 25 random pairs of this sort, ended over 0.1 eV lower for 8 of 129 structures and as much higher for 1 (by at most 1.2 eV, or 11% of that one's binding against free atoms). It found 6 forms that the first hadn't, and missed 3. With a denser mesh (and a metal one layer thicker) or a wider sheet, the binding per atom of 12 clusters of four against free atoms moved by at most 0.09 eV (2%). Heaped less flat moved by at most 0.11 eV (10% of its mean size), but for one case whose new search missed the lowest heap, by 2.0 eV.", "doubts": ["Some of these results are doubtful; see the notes after them."], "energies_eV": {"binding per atom, against lone adatoms": {"PBEsol": 0.01, "r²SCAN+rVV10": 0.04, "RPBE": 0.03}, "binding of the last atom, against a lone adatom": {"PBEsol": 0.02, "r²SCAN+rVV10": 0.07, "RPBE": 0.05}, "energy per atom over the bulk metal": {"PBEsol": -0.78, "r²SCAN+rVV10": -0.83, "RPBE": -0.64}, "binding per atom, against free atoms": {"PBEsol": 4.59, "r²SCAN+rVV10": 4.57, "RPBE": 3.8}}, "agreement_on_the_sign": {"binding per atom, against lone adatoms": "too close to tell, as a value is within 0.04 eV of zero"}, "forms_not_found": {"heaped": "Of the heaped structures that PBEsol followed, 1 became flat and 1 fell apart."}, "structures_in_PBEsol": {"surface_cell_ang": [[11.91, 0.0], [-5.95, 8.42]], "flat": {"shape": "a line", "raised_atoms": 0, "distances_between_neighbours_ang": [3.07], "each_atom's_nearest_in_the_slab_ang": ["Ru 2.37, Ru 2.41", "Ru 2.37, Ru 2.41"], "heights_over_the_clean_slab's_highest_atom_but_H_ang": [1.89, 1.89], "largest_move_of_a_slab_atom_but_H_ang": 0.1, "bader_charge_e": 1.99, "atoms'_Hirshfeld_moments_muB": [0.0, 0.0], "moment_of_the_cell_muB": 0.0, "work_function_eV": 4.31, "binding_within_the_cluster_lifted_off_and_frozen_eV": 1.62, "binding_of_that_frozen_cluster_to_the_slab_eV": 7.57, "distance_to_its_periodic_image_ang": 8.8, "atoms_from_its_middle_ang": ["Al 1.53 0.00 0.00", "Al -1.53 0.00 0.00"], "nearest_slab_atoms_ang": ["Ru -3.03 0.00 -1.84", "Ru 3.03 0.00 -1.84", "Ru 0.00 0.00 -1.86", "Al 1.51 -2.12 -1.92", "Al -1.51 2.12 -1.92", "Al 1.51 2.12 -1.92", "Al -1.51 -2.12 -1.92"]}}, "lone_adatom": {"binding_against_the_free_atom_eV": {"PBEsol": 4.59, "r²SCAN+rVV10": 4.54, "RPBE": 3.77}, "in_PBEsol": {"each_atom's_nearest_in_the_slab_ang": ["Ru 2.39, Ru 2.39"], "heights_over_the_clean_slab's_highest_atom_but_H_ang": [1.83], "largest_move_of_a_slab_atom_but_H_ang": 0.08, "bader_charge_e": 0.98, "atoms'_Hirshfeld_moments_muB": [0.0], "moment_of_the_cell_muB": 0.0, "work_function_eV": 4.56}}, "free_atom's_unpaired_electrons": {"PBEsol": 1.0, "r²SCAN+rVV10": 1.0, "RPBE": 1.0}, "bulk_metal_cohesive_energy_eV": {"PBEsol": 3.81, "r²SCAN+rVV10": 3.74, "RPBE": 3.16}, "clean_slab_in_PBEsol": {"work_function_eV": 4.78}, "notes_on_the_results": {"doubts": ["The program questioned the state or energy of the lone adatom in r²SCAN+rVV10 (unconfirmed_state) and the clean slab in r²SCAN+rVV10 (lower_energy_magnetic_state).", "The clean slab is magnetic in r²SCAN+rVV10, which may be an artefact, and the energies there include whatever of that magnetism the metal quenches."]}, "run_times": ["relaxations with a learned potential, and not DFT, 5 runs (65 to 66 atoms): 1 to 8 s each on one shared H100.", "search for a cluster's structures on the learned potential PET-MAD-S v1.6.0, 2 runs (65 to 66 atoms): 81 to 409 s each on 8 vCPUs (AMD EPYC, Intel Xeon).", "search for a cluster's structures on the learned potential PET-OMat-S v1.0.0, 2 runs (65 to 66 atoms): 71 to 204 s each on 8 vCPUs (AMD EPYC, Intel Xeon).", "PBEsol points of a first look at a cluster, in the DFT code, 4 runs (65 to 66 atoms): 9 to 11 s each on one H100.", "PBEsol points of a first look at a cluster (first steps chosen on PET-OMat-S v1.0.0, corrected to them), in the DFT code, 7 runs (65 to 66 atoms): 14 to 18 s each on one H100.", "PBEsol points that relax a cluster (first steps chosen on PET-OMat-S v1.0.0, corrected to them), in the DFT code, 2 runs (66 atoms): 24 to 31 s each on one H100.", "PBEsol points that relax a cluster, with the search for lower states, in the DFT code (66 atoms): 25 s on one H100.", "r²SCAN+rVV10 points that relax a cluster, with the search for lower states, in the DFT code (66 atoms): 47 s on one H100.", "RPBE points that relax a cluster, with the search for lower states, in the DFT code (66 atoms): 20 s on one H100.", "PBEsol single points of a cluster lifted off its slab, with the search for lower states, in the DFT code (2 atoms): 9 s on one H100.", "r²SCAN+rVV10 relaxation of a clean slab (64 atoms): 774 s on 16 vCPUs (AMD EPYC).", "PBEsol relaxation of a clean slab, 2 runs (64 atoms): 38 to 125 s each on 16 vCPUs (AMD EPYC).", "test of whether clusters break a slab's bonds, on the learned potential PET-MAD-S v1.6.0 (68 atoms): 69 s on 4 vCPUs (Intel Xeon).", "test of whether clusters break a slab's bonds, on the learned potential PET-OMat-S v1.0.0 (68 atoms): 51 s on 4 vCPUs (Intel Xeon).", "drawing of a cluster's random starts, 14 runs (65 to 70 atoms): 2 to 4 s each on 4 vCPUs (AMD EPYC, Intel Xeon).", "PBEsol points that relax a cluster, with the search for lower states (first steps chosen on PET-OMat-S v1.0.0, corrected to them), in the DFT code (65 atoms): 27 s on one H100.", "r²SCAN+rVV10 points that relax a cluster, with the search for lower states (first steps chosen on PET-OMat-S v1.0.0, corrected to them), in the DFT code (65 atoms): 78 s on one H100.", "RPBE relaxation of a clean slab, 2 runs (64 atoms): 53 to 185 s each on 16 vCPUs (AMD EPYC, Intel Xeon).", "RPBE points that relax a cluster, with the search for lower states (first steps chosen on PET-OMat-S v1.0.0, corrected to them), in the DFT code (65 atoms): 21 s on one H100.", "PBEsol single point of a clean slab, with the search for lower states, in the DFT code (64 atoms): 132 s on 16 vCPUs (AMD EPYC).", "PBEsol states of a free atom in the DFT code (1 atoms): 65 s on 8 vCPUs (AMD EPYC).", "PBEsol relaxation of a bulk metal in the DFT code (1 atoms): 5 s on 8 vCPUs (AMD EPYC).", "r²SCAN+rVV10 single point of a clean slab, with the search for lower states, in the DFT code (64 atoms): 672 s on 16 vCPUs (Intel Xeon).", "r²SCAN+rVV10 states of a free atom in the DFT code (1 atoms): 222 s on 8 vCPUs (AMD EPYC).", "r²SCAN+rVV10 relaxation of a bulk metal in the DFT code (1 atoms): 7 s on 8 vCPUs (AMD EPYC).", "RPBE single point of a clean slab, with the search for lower states, in the DFT code (64 atoms): 166 s on 16 vCPUs (Intel Xeon).", "RPBE states of a free atom in the DFT code (1 atoms): 41 s on 8 vCPUs (AMD EPYC).", "RPBE relaxation of a bulk metal in the DFT code (1 atoms): 6 s on 8 vCPUs (AMD EPYC)."]}